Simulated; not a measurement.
{"material": "P6/mmm SrAg₅(10-10) on P-3m1 SrZn₂P₂(0001)", "family": "metals on semiconductors and insulators", "design": {"substrate": "SrZn2P2", "film": "SrAg5", "fit": 1}, "method": "One abrupt interface between two stoichiometric slabs in vacuum, at 0 K, with the film strained to the substrate. Indices are on the axes of each space group's standard setting. Each crystal was relaxed beforehand in r²SCAN+rVV10 in VASP. The learned potential PET-MAD ranked its faces and endings, and with D3 chose the arrangement, and but for magnetic metals and some other magnets set the film's thinning and inner displacements and each slab's far face, which DFT holds as they are. r²SCAN+rVV10 in our DFT code (PAW, 480 eV, dipole correction) relaxed up to 6 Å on each side of the interface, and the same atoms of each slab alone, for up to three pairs of endings. The values are those of the pair with the highest work of separation less the cost of its two cuts, which is the potential's less what the bare slabs gain in DFT. Band edges are those of the unstrained bulk crystals in HSE06, plus any spin–orbit shift from r²SCAN in VASP, lined up by the atoms' potentials in each slab's middle, and followed to the interface along any field there.", "check_against_measurements": {"summary": "The barriers were compared with published measurements on 249 pairs, whatever face was measured and with a pair's two barriers related by its measured gap, and were 0.45 eV off for electrons and 0.53 for holes (root mean square), with the largest misses on wide gaps. Their differences between two substrates under one metal beat predicting none, though for electrons only narrowly without the gaps of over 5 eV, but those between two metals on one substrate didn't: they were 0.44 eV off against 0.38, though 70% of those measured at 0.2 eV or more had the right sign. The works were compared with those of 62 pairs, mostly from liquid drops on ceramics or glass and then raised by 28% (the median by which the solid metals' calculated surface energies exceed their liquids' measured surface tensions), and were 0.76 J/m² too high on average, most of all on nitrides, SiC and diamond, and their differences were worse than predicting none (1.04 against 0.54 J/m²). The dipole is unchecked. Where two metals' barriers were calculated to differ by 0.65 eV or more, the measured difference was typically a third of that, so a ranking of metals is the calculation's, and may not hold in real contacts. The 25 electron barriers that were calculated at 0.6 eV or less, with 1.5 eV or more for holes, were 0.5 eV too low on average. About a fifth of the library was added after this comparison: most of its magnets, ordered alloys and semimetals, every crystal of over 24 atoms, and those with Pr, Nd or a noble gas. Eleven electron barriers with those metals, seven of them Cr's, were then 0.77 eV off, or 0.43 without Cr on BN, which was 2.2 eV too low. Three more were stopped unfinished.", "properties": {"electron barrier": {"bar": "missed, with an error in a change of substrate of 0.63 eV, against a bar of 0.40 and 1.31 for predicting no change", "least_change_taken_as_resolved": "0.65 eV"}, "hole barrier": {"bar": "missed, with an error in a change of substrate of 0.80 eV, against a bar of 0.40 and 1.71 for predicting no change", "least_change_taken_as_resolved": "0.8 eV"}}, "failed": {"a barrier's change between two metals on one substrate": "an error of 0.44 eV, against a bar of 0.40 and 0.38 for predicting no change", "work of separation": "an error in a change of 1.04 J/m², against a bar of 0.45 and 0.54 for predicting no change"}}, "known_limit": "Against measurements of liquid metals on crystals with a gap, this method's works of separation did worse than predicting no change. They are those of ideal, clean faces, and can be many times the measured ones, above all on diamond, SiC and nitrides.", "warnings": ["Nothing tests how far the two crystals would react in time, or whether this interface could be grown. Other faces, endings or oxygen contents can give very different values."], "substrate": {"formula": "SrZn2P2", "space_group": "P-3m1", "lattice_lengths_A": [4.068, 4.068, 7.079], "face": "(0001)", "cells_in_the_ending": 1, "outer_planes_before_relaxing": "Zn, P at 0.7 Å, Sr at 2.6 Å", "on_the_relaxed_bare_face": "each element's outermost atom lies at a depth of 0.0 Å for Zn, 0.3 Å for P and 2.4 Å for Sr", "hse06_gap_eV": 1.45, "r2scan_rvv10_gap_without_spin_orbit_coupling_eV": 1.05, "spin_orbit_coupling_included": true, "bare_ionisation_energy_eV": 5.01, "bare_electron_affinity_eV": 3.56}, "film": {"formula": "SrAg5", "space_group": "P6/mmm", "lattice_lengths_A": [5.697, 5.697, 4.548], "face": "(10-10)", "cells_in_the_ending": 1, "outer_planes_before_relaxing": "SrAg, Ag at 1.6 Å, Ag₂ at 2.5 Å", "on_the_relaxed_bare_face": "each element's outermost atom lies at a depth of 0.0 Å for Ag and 0.0 Å for Sr", "note": "The lattice lengths are the unstrained crystal's, and the bare levels the strained film's.", "bare_work_function_eV": 3.13}, "fit": "4 cells of SrAg₅(10-10) on 7 of SrZn₂P₂(0001), with [1-21-3] along [1-100], in 100.3 Å² and 212 atoms; the film is strained by +0.7% and −3.8% in the plane and +2.2% along its normal", "values": {"electron_barrier_eV": 0.51, "hole_barrier_eV": 0.93, "work_of_separation_J_per_m2": 1.1, "shortest_distance_across_A": 2.52, "interface_dipole_eV": -0.94}, "standard_errors": {"work_of_separation_J_per_m2": 0.01, "electron_barrier_eV": 0.15, "hole_barrier_eV": 0.15, "interface_dipole_eV": 0.38, "shortest_distance_across_A": 0.01}, "definitions": {"electron_barrier_eV": "The substrate's conduction edge less the Fermi level.", "hole_barrier_eV": "The Fermi level less the substrate's valence edge.", "work_of_separation_J_per_m2": "The energy to part the interface into two relaxed slabs, with the film still strained.", "shortest_distance_across_A": "The shortest distance between an atom of the substrate and one of the film.", "interface_dipole_eV": "How far joining raises the film's levels against the substrate's, from where a common vacuum level puts them.", "standard_errors": "Rough allowances for tied endings, a field in a slab, charge in r²SCAN's bands or a semimetal's gap on the k-mesh. They aren't statistical, and leave out the method's own error."}, "search": ["the learned potential PET-MAD, with D3's dispersion, relaxed 32 placings of 2 pairs of endings, and has a work of separation of 1.24 J/m² for this one", "SrZn₂P₂ ends, before relaxing and in one cell of its face, in Zn, P at 0.7 Å, Sr at 2.6 Å", "SrAg₅ ends, before relaxing and in one cell of its face, in SrAg, Ag at 1.6 Å, Ag₂ at 2.5 Å"], "other_endings": ["in the same DFT with SrAg₅ ending in Ag, Ag₂ at 0.8 Å, Ag at 1.6 Å, which ranks 0.02 J/m² behind: electron barrier 0.81 eV, hole barrier 0.63 eV, dipole −0.19 eV and work of separation 1.08 J/m², with a bare work function of 4.19 eV for SrAg₅ and Ag–Zn nearest across (its joined cell's furthest atom, of Ag, moved 0.47 Å)", "another pair of endings ties with the first, in this ranking or in the potential's alone, so its values could have come first"], "bonding": "shortest distance across 2.52 Å (Ag–Zn, the film's atom first); contacts within 1.17 times their covalent radii and 0.7 Å of both atoms' shortest: Ag–Zn 6.0 per nm² at 2.52–2.92 Å, Ag–P 3.0 per nm² at 2.83–2.90 Å, Sr–Zn 6.0 per nm² at 2.93–3.32 Å, Sr–P 5.0 per nm² at 3.05–3.46 Å", "structure": {"cell_A": [[0.0, 7.046, 0.0], [-14.238, -3.523, 0.0], [0.0, 0.0, 56.0]], "symbols": "Zn P Sr P Zn Zn P Sr P Zn Zn P Sr P Zn Zn P Sr P Zn Zn P Sr P Zn Zn P Sr P Zn Zn P Sr P Zn Zn P Sr P Zn Zn P Sr P Zn Zn P Sr P Zn Zn P Sr P Zn Zn P Sr P Zn Zn P Sr P Zn Zn P Sr P Zn Zn P Sr P Zn Zn P Sr P Zn Zn P Sr P Zn Zn P Sr P Zn Zn P Sr P Zn Zn P Sr P Zn Zn P Sr P Zn Zn P Sr P Zn Zn P Sr P Zn Zn P Sr P Zn Zn P Sr P Zn Zn P Sr P Zn Zn P Sr P Zn Zn P Sr P Zn Ag Ag Ag Ag Sr Ag Ag Ag Ag Ag Sr Ag Ag Ag Ag Ag Sr Ag Ag Ag Ag Ag Sr Ag Ag Ag Ag Ag Sr Ag Ag Ag Ag Ag Sr Ag Ag Ag Ag Ag Sr Ag Ag Ag Ag Ag Sr Ag Ag Ag Ag Ag Sr Ag Ag Ag Ag Ag Sr Ag Ag Ag Ag Ag Sr Ag Ag Ag Ag Ag Sr Ag", "substrate_atoms": 140, "positions_from_the_learned_potential_A": [[-10.17, 1.18, 7.21], [-12.21, 2.35, 7.55], [-12.21, 0.0, 9.62], [-10.17, 1.17, 11.55], [-12.2, 2.35, 12.22], [-10.17, 1.17, 14.06], [-12.2, 2.35, 14.73], [-12.2, 0.0, 16.68], [-10.17, 1.17, 18.63], [-12.2, 2.35, 19.3], [-10.17, 1.17, 21.14], [-12.2, 2.35, 21.81], [-12.2, 0.0, 23.76], [-10.17, 1.17, 25.71], [-12.2, 2.35, 26.38], [-10.17, 1.17, 28.22], [-12.2, 2.35, 28.9], [-12.22, 0.0, 30.79], [-10.16, 1.2, 32.87], [-12.28, 2.28, 33.36], [-6.1, 1.18, 7.21], [-8.14, 2.35, 7.55], [-8.14, 0.0, 9.62], [-6.1, 1.17, 11.55], [-8.14, 2.35, 12.22], [-6.1, 1.17, 14.06], [-8.14, 2.35, 14.73], [-8.14, -0.0, 16.68], [-6.1, 1.17, 18.63], [-8.14, 2.35, 19.3], [-6.1, 1.17, 21.14], [-8.14, 2.35, 21.81], [-8.14, -0.0, 23.76], [-6.1, 1.17, 25.71], [-8.14, 2.35, 26.38], [-6.1, 1.17, 28.22], [-8.14, 2.34, 28.9], [-8.12, 0.0, 30.85], [-6.09, 1.12, 32.97], [-8.14, 2.36, 33.34], [-8.14, 4.7, 7.21], [-10.17, -1.17, 7.55], [-10.17, 3.52, 9.62], [-8.14, 4.7, 11.55], [-10.17, -1.17, 12.22], [-8.14, 4.7, 14.06], [-10.17, -1.17, 14.73], [-10.17, 3.52, 16.68], [-8.14, 4.7, 18.63], [-10.17, -1.17, 19.3], [-8.14, 4.7, 21.14], [-10.17, -1.17, 21.81], [-10.17, 3.52, 23.76], [-8.14, 4.7, 25.71], [-10.17, -1.17, 26.38], [-8.14, 4.7, 28.22], [-10.16, -1.17, 28.91], [-10.17, 3.53, 30.81], [-8.14, 4.76, 33.06], [-10.23, -1.12, 33.3], [-2.04, 1.18, 7.21], [-4.07, 2.35, 7.55], [-4.07, 0.0, 9.62], [-2.03, 1.17, 11.55], [-4.07, 2.35, 12.22], [-2.03, 1.17, 14.06], [-4.07, 2.35, 14.73], [-4.07, -0.0, 16.68], [-2.03, 1.17, 18.63], [-4.07, 2.35, 19.3], [-2.03, 1.17, 21.14], [-4.07, 2.35, 21.81], [-4.07, -0.0, 23.76], [-2.03, 1.17, 25.71], [-4.07, 2.35, 26.38], [-2.03, 1.17, 28.22], [-4.08, 2.34, 28.91], [-4.07, -0.07, 30.75], [-1.98, 1.23, 32.91], [-4.04, 2.28, 32.8], [-4.07, 4.7, 7.21], [-6.11, -1.17, 7.55], [-6.1, 3.52, 9.62], [-4.07, 4.7, 11.55], [-6.1, -1.17, 12.22], [-4.07, 4.7, 14.06], [-6.1, -1.17, 14.73], [-6.1, 3.52, 16.68], [-4.07, 4.7, 18.63], [-6.1, -1.17, 19.3], [-4.07, 4.7, 21.14], [-6.1, -1.17, 21.81], [-6.1, 3.52, 23.76], [-4.07, 4.7, 25.71], [-6.1, -1.17, 26.38], [-4.07, 4.7, 28.22], [-6.11, -1.18, 28.9], [-6.16, 3.54, 30.8], [-4.05, 4.62, 32.8], [-5.97, -1.3, 33.53], [-12.21, -2.35, 7.21], [-0.0, 2.35, 7.55], [-0.0, 0.0, 9.62], [-12.2, -2.35, 11.55], [-0.0, 2.35, 12.22], [-12.2, -2.35, 14.06], [-0.0, 2.35, 14.73], [0.0, 0.0, 16.68], [-12.2, -2.35, 18.63], [-0.0, 2.35, 19.3], [-12.2, -2.35, 21.14], [-0.0, 2.35, 21.81], [0.0, 0.0, 23.76], [-12.2, -2.35, 25.71], [-0.0, 2.35, 26.38], [-12.2, -2.35, 28.22], [-14.23, -1.18, 28.88], [-0.0, 0.02, 30.81], [-12.18, -2.38, 32.81], [-14.06, -1.06, 33.47], [-0.0, 4.7, 7.21], [-2.04, 5.87, 7.55], [-2.04, 3.52, 9.62], [-0.0, 4.7, 11.55], [-2.03, 5.87, 12.22], [-0.0, 4.7, 14.06], [-2.03, 5.87, 14.73], [-2.03, 3.52, 16.68], [-0.0, 4.7, 18.63], [-2.03, 5.87, 19.3], [-0.0, 4.7, 21.14], [-2.03, 5.87, 21.81], [-2.03, 3.52, 23.76], [-0.0, 4.7, 25.71], [-2.03, 5.87, 26.38], [-0.0, 4.7, 28.22], [-2.03, 5.88, 28.89], [-1.98, 3.54, 30.75], [-0.07, 4.75, 32.8], [-2.16, 5.97, 33.34], [-0.68, 5.08, 48.79], [-3.32, 4.83, 47.98], [-5.15, 0.04, 47.98], [-2.46, 0.23, 47.32], [-0.67, 5.08, 45.59], [-4.24, 5.96, 45.56], [-2.46, 0.23, 43.93], [-5.13, 0.01, 43.08], [-3.35, 4.86, 43.08], [-4.24, 2.43, 42.23], [-2.45, 0.23, 40.56], [-2.46, 3.76, 40.56], [-0.68, 5.06, 38.97], [-3.37, 4.81, 38.05], [-5.12, 0.03, 38.04], [-2.48, 0.16, 37.27], [-0.5, 4.99, 35.81], [-4.04, 5.81, 35.41], [-4.24, 2.43, 48.79], [-6.88, 2.18, 47.98], [-8.71, 4.45, 47.98], [-6.02, 4.63, 47.32], [-4.23, 2.43, 45.59], [-7.8, 3.31, 45.56], [-6.02, 4.64, 43.93], [-8.69, 4.42, 43.08], [-6.91, 2.22, 43.08], [-7.8, -0.21, 42.23], [-6.01, 4.64, 40.56], [-6.02, 1.11, 40.56], [-4.22, 2.41, 38.96], [-6.86, 2.29, 38.01], [-8.65, 4.46, 38.1], [-6.03, 4.76, 37.13], [-4.36, 2.37, 35.74], [-7.88, 3.51, 35.58], [-7.8, -0.21, 48.79], [-10.44, -0.46, 47.98], [-12.27, 1.8, 47.98], [-9.58, 1.99, 47.32], [-7.79, -0.21, 45.59], [-11.36, 0.67, 45.56], [-9.58, 1.99, 43.93], [-12.25, 1.77, 43.08], [-10.46, -0.43, 43.08], [-11.36, 4.2, 42.23], [-9.57, 2.0, 40.56], [-9.58, -1.53, 40.56], [-7.81, -0.14, 38.88], [-10.47, -0.46, 37.97], [-12.24, 1.72, 37.99], [-9.55, 2.01, 37.32], [-7.95, -0.05, 35.55], [-11.3, 0.66, 35.36], [-11.36, 4.2, 48.79], [-14.0, -3.1, 47.98], [-1.59, 2.68, 47.98], [-13.14, -0.65, 47.32], [-11.35, 4.2, 45.59], [-0.68, 1.55, 45.56], [-13.14, -0.65, 43.93], [-1.57, 2.66, 43.08], [-14.02, -3.07, 43.08], [-0.68, 5.08, 42.23], [-13.13, -0.65, 40.56], [-13.14, 2.88, 40.56], [-11.36, 4.17, 38.93], [-14.03, -3.11, 38.04], [-1.55, 2.62, 38.06], [-13.1, -0.75, 37.1], [-11.28, 4.13, 35.74], [-0.87, 1.48, 35.53]], "relaxed_positions_A": [[-10.17, 1.18, 7.21], [-12.21, 2.35, 7.55], [-12.21, 0.0, 9.62], [-10.17, 1.17, 11.55], [-12.2, 2.35, 12.22], [-10.17, 1.17, 14.06], [-12.2, 2.35, 14.73], [-12.2, 0.0, 16.68], [-10.17, 1.17, 18.63], [-12.2, 2.35, 19.3], [-10.17, 1.17, 21.14], [-12.2, 2.35, 21.81], [-12.2, 0.0, 23.76], [-10.17, 1.17, 25.71], [-12.2, 2.35, 26.38], [-10.17, 1.17, 28.22], [-12.21, 2.35, 28.89], [-12.21, 0.02, 30.83], [-10.17, 1.2, 32.85], [-12.29, 2.28, 33.47], [-6.1, 1.18, 7.21], [-8.14, 2.35, 7.55], [-8.14, 0.0, 9.62], [-6.1, 1.17, 11.55], [-8.14, 2.35, 12.22], [-6.1, 1.17, 14.06], [-8.14, 2.35, 14.73], [-8.14, 0.0, 16.68], [-6.1, 1.17, 18.63], [-8.14, 2.35, 19.3], [-6.1, 1.17, 21.14], [-8.14, 2.35, 21.81], [-8.14, 0.0, 23.76], [-6.1, 1.17, 25.71], [-8.14, 2.35, 26.38], [-6.1, 1.17, 28.22], [-8.14, 2.34, 28.89], [-8.12, -0.0, 30.87], [-6.09, 1.13, 33.01], [-8.16, 2.37, 33.35], [-8.14, 4.7, 7.21], [-10.17, -1.17, 7.55], [-10.17, 3.52, 9.62], [-8.14, 4.7, 11.55], [-10.17, -1.17, 12.22], [-8.14, 4.7, 14.06], [-10.17, -1.17, 14.73], [-10.17, 3.52, 16.68], [-8.14, 4.7, 18.63], [-10.17, -1.17, 19.3], [-8.14, 4.7, 21.14], [-10.17, -1.17, 21.81], [-10.17, 3.52, 23.76], [-8.14, 4.7, 25.71], [-10.17, -1.17, 26.38], [-8.14, 4.7, 28.22], [-10.16, -1.17, 28.89], [-10.18, 3.54, 30.84], [-8.16, 4.75, 33.04], [-10.24, -1.09, 33.36], [-2.04, 1.18, 7.21], [-4.07, 2.35, 7.55], [-4.07, 0.0, 9.62], [-2.03, 1.17, 11.55], [-4.07, 2.35, 12.22], [-2.03, 1.17, 14.06], [-4.07, 2.35, 14.73], [-4.07, 0.0, 16.68], [-2.03, 1.17, 18.63], [-4.07, 2.35, 19.3], [-2.03, 1.17, 21.14], [-4.07, 2.35, 21.81], [-4.07, 0.0, 23.76], [-2.03, 1.17, 25.71], [-4.07, 2.35, 26.38], [-2.03, 1.17, 28.22], [-4.08, 2.34, 28.89], [-4.07, -0.07, 30.78], [-2.02, 1.22, 32.9], [-4.05, 2.3, 32.81], [-4.07, 4.7, 7.21], [-6.11, -1.17, 7.55], [-6.1, 3.52, 9.62], [-4.07, 4.7, 11.55], [-6.1, -1.17, 12.22], [-4.07, 4.7, 14.06], [-6.1, -1.17, 14.73], [-6.1, 3.52, 16.68], [-4.07, 4.7, 18.63], [-6.1, -1.17, 19.3], [-4.07, 4.7, 21.14], [-6.1, -1.17, 21.81], [-6.1, 3.52, 23.76], [-4.07, 4.7, 25.71], [-6.1, -1.17, 26.38], [-4.07, 4.7, 28.22], [-6.11, -1.18, 28.89], [-6.17, 3.54, 30.81], [-4.06, 4.62, 32.78], [-5.99, -1.34, 33.56], [-12.21, -2.35, 7.21], [-0.0, 2.35, 7.55], [-0.0, 0.0, 9.62], [-12.2, -2.35, 11.55], [0.0, 2.35, 12.22], [-12.2, -2.35, 14.06], [0.0, 2.35, 14.73], [0.0, 0.0, 16.68], [-12.2, -2.35, 18.63], [0.0, 2.35, 19.3], [-12.2, -2.35, 21.14], [0.0, 2.35, 21.81], [0.0, 0.0, 23.76], [-12.2, -2.35, 25.71], [0.0, 2.35, 26.38], [-12.2, -2.35, 28.22], [-14.23, -1.18, 28.87], [-0.0, 0.02, 30.85], [-12.18, -2.37, 32.81], [-14.11, -1.09, 33.45], [-0.0, 4.7, 7.21], [-2.04, 5.87, 7.55], [-2.04, 3.52, 9.62], [-0.0, 4.7, 11.55], [-2.03, 5.87, 12.22], [0.0, 4.7, 14.06], [-2.03, 5.87, 14.73], [-2.03, 3.52, 16.68], [0.0, 4.7, 18.63], [-2.03, 5.87, 19.3], [0.0, 4.7, 21.14], [-2.03, 5.87, 21.81], [-2.03, 3.52, 23.76], [0.0, 4.7, 25.71], [-2.03, 5.87, 26.38], [0.0, 4.7, 28.22], [-2.03, 5.88, 28.87], [-1.99, 3.53, 30.76], [-0.08, 4.73, 32.8], [-2.16, 5.95, 33.4], [-0.65, 5.07, 48.86], [-3.3, 4.82, 48.04], [-5.13, 0.04, 48.04], [-2.43, 0.23, 47.38], [-0.65, 5.07, 45.65], [-4.21, 5.95, 45.63], [-2.43, 0.23, 43.99], [-5.1, 0.01, 43.14], [-3.32, 4.85, 43.14], [-4.21, 2.43, 42.29], [-2.43, 0.23, 40.62], [-2.43, 3.75, 40.62], [-0.64, 5.03, 39.01], [-3.34, 4.8, 38.11], [-5.11, 0.02, 38.11], [-2.46, 0.14, 37.28], [-0.45, 4.99, 35.81], [-4.01, 5.79, 35.43], [-4.21, 2.43, 48.86], [-6.86, 2.18, 48.04], [-8.68, 4.44, 48.04], [-5.99, 4.63, 47.38], [-4.21, 2.43, 45.65], [-7.77, 3.31, 45.63], [-5.99, 4.63, 43.99], [-8.66, 4.41, 43.14], [-6.88, 2.21, 43.14], [-7.77, -0.21, 42.29], [-5.99, 4.63, 40.62], [-5.99, 1.11, 40.62], [-4.19, 2.4, 39.01], [-6.82, 2.3, 38.07], [-8.61, 4.46, 38.16], [-5.99, 4.77, 37.11], [-4.33, 2.34, 35.73], [-7.83, 3.45, 35.62], [-7.77, -0.21, 48.86], [-10.42, -0.46, 48.04], [-12.24, 1.8, 48.04], [-9.55, 1.99, 47.38], [-7.77, -0.21, 45.65], [-11.33, 0.67, 45.63], [-9.55, 1.99, 43.99], [-12.22, 1.77, 43.14], [-10.44, -0.43, 43.14], [-11.33, 4.19, 42.29], [-9.55, 1.99, 40.62], [-9.55, -1.53, 40.62], [-7.81, -0.12, 38.92], [-10.44, -0.47, 37.97], [-12.21, 1.73, 38.02], [-9.51, 2.01, 37.36], [-7.96, -0.06, 35.55], [-11.28, 0.7, 35.41], [-11.33, 4.19, 48.86], [-13.98, -3.1, 48.04], [-1.57, 2.68, 48.04], [-13.11, -0.65, 47.38], [-11.33, 4.19, 45.65], [-0.65, 1.55, 45.63], [-13.11, -0.65, 43.99], [-1.54, 2.65, 43.14], [-14.0, -3.07, 43.14], [-0.65, 5.07, 42.29], [-13.11, -0.65, 40.62], [-13.11, 2.87, 40.62], [-11.32, 4.17, 38.97], [-14.02, -3.11, 38.12], [-1.54, 2.6, 38.11], [-13.08, -0.75, 37.18], [-11.25, 4.16, 35.74], [-0.79, 1.48, 35.59]], "largest_force_eV_per_A": 0.043}, "run_times": ["structure search with the learned potential PET-MAD and D3 (212 atoms): 253 s on 16 vCPUs (Intel Xeon).", "r²SCAN+rVV10 potentials and edges of a bulk crystal in our DFT code (5 atoms): 5 s on 16 vCPUs (AMD EPYC).", "HSE06 band edges of a bulk crystal in our DFT code (5 atoms): 10 s on 16 vCPUs (Intel Xeon).", "r²SCAN+rVV10 relaxation of a slab in our DFT code, 5 runs (72 to 212 atoms): 59 to 1,233 s each on 16 vCPUs (Intel Xeon).", "r²SCAN+rVV10 single point of a slab in our DFT code, 2 runs (212 atoms): 288 to 554 s each on 60 vCPUs (Intel Xeon).", "r²SCAN+rVV10 single point of a slab in our DFT code, 3 runs (72 to 140 atoms): 146 to 200 s each on 16 vCPUs (Intel Xeon)."]}